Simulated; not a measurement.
{"formula": "YMg3P3", "space_group": "P6_3/mmc", "property": "dielectric response", "method": {"name": "r²SCAN perturbation theory, at 0 K", "program": "dft", "known_error": "In our tests against measurements, in r²SCAN, electronic permittivities of main-group and closed-shell compounds were typically 4% too high (65 crystals)."}, "notes": ["In our tests on crystals that have gaps under 1.5 eV and no Pb or Bi, the electronic permittivity was up to 40% off.", "The indices and the reflectance, at normal incidence, hold well below the gap and above the vibrations, and the polarisability is by Clausius and Mossotti's relation. A single permittivity is a mean over directions, and the single index and the reflectance follow from the mean electronic permittivity. The principal indices are listed lowest first, and the birefringence is their spread.", "Tensors have x along a and y in the plane of a and b, and a Born tensor is that of the atom at its site's listed position, with a row for each direction of the field. An element's sites are numbered in the structure's order.", "The listed frequencies are harmonic, at Γ and transverse, with each degenerate set given once, and a negative one is imaginary. Stability away from Γ wasn't calculated.", "The remaining notes are on the crystal's structure and ground state.", "The gap in r²SCAN is typically 20 to 30% too narrow, by our tests."], "values": {"static_permittivity": null, "electronic_permittivity": 8.05, "ionic_permittivity": null, "refractive_index": 2.84, "principal_refractive_indices": [2.787, 2.861, 2.861], "birefringence": 0.074, "reflectance_below_the_gap": 0.229, "electronic_polarisability_Å3_per_formula_unit": 26.0, "static_permittivity_tensor": null, "electronic_permittivity_tensor": [[8.19, 0, 0], [0, 8.19, 0], [0, 0, 7.77]], "born_charges_e": [{"site": "Y", "mean": 3.56, "tensor": [[4.21, 0, 0], [0, 4.21, 0], [0, 0, 2.25]]}, {"site": "Mg1", "mean": 1.85, "tensor": [[1.82, 0, 0], [0, 1.82, 0], [0, 0, 1.9]]}, {"site": "Mg2", "mean": 2.02, "tensor": [[1.77, 0, 0], [0, 1.77, 0], [0, 0, 2.52]]}, {"site": "P1", "mean": -2.63, "tensor": [[-2.21, 0, 0], [0, -2.21, 0], [0, 0, -3.48]]}, {"site": "P2", "mean": -3.4, "tensor": [[-3.68, 0, 0], [0, -3.68, 0], [0, 0, -2.85]]}], "infrared_active_frequencies_cm-1": [-42, 80, 146, 202, 250, 267, 395, 444], "permittivity_that_each_adds": null, "other_optical_frequencies_cm-1": [46, 67, 74, 92, 135, 139, 148, 149, 230, 268, 268, 279, 283, 284, 351, 351, 438, 444], "highest_polar_longitudinal_frequency_cm-1": 463}, "structure": {"cell": {"a": 4.167, "c": 20.64}, "sites": [["Y", "2a", 0, 0, 0], ["Mg", "2c", "1/3", "2/3", 0.25], ["Mg", "4f", "1/3", "2/3", 0.6296], ["P", "2d", "1/3", "2/3", 0.75], ["P", "4f", "1/3", "2/3", 0.0785]], "relaxed_in": "r²SCAN", "starting_structure": "a guess, made by putting other elements into another crystal's structure, and relaxing or resizing it with learned potentials"}, "ground_state": {"method": "r²SCAN", "program": "dft", "energy_above_hull_meV_per_atom": 52, "magnetic_order": "none"}, "notes_on_the_results": {"notes": ["The static permittivity is too unsure to count as a result. A vibration at Γ is imaginary, at 42i cm⁻¹, so in r²SCAN the crystal would distort, unless zero-point motion or heat holds it. The ions' response holds only at a minimum. Moving the atoms along the vibration at 42i cm⁻¹ would lower the space group to P6_3mc. From the electrons and the real vibrations alone, the static permittivity would be 17.2 in the plane of a and b and 12.6 along c, with a mean of 15.7. That leaves out a polar vibration that came out imaginary or at zero, so a real crystal's value may be far higher for a field along that vibration's dipole.", "The lowest optical vibration's kinetic energy is 85% Mg and 13% P, and the highest one's 57% Mg and 43% P.", "By site, the lowest vibration's kinetic energy is 85% Mg1 and 13% P2.", "The structure's symmetry forbids piezoelectricity."]}, "run_times": {"this_property": ["r²SCAN DFPT Γ-point phonons, permittivity and Born charges with their ground state (14 atoms, 98 k-points, 200-point k-mesh for the density and further k-points of its own for the field's response): 60 s on 16 vCPUs (Intel Xeon)."]}}